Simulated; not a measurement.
{"title": "Diffusion of V through ordered TiTaN₂, as an interstitial", "series": ["Guests in ordered TiTaN₂, between the sites", "V in conducting nitrides, between the sites"], "method": "Plane-wave PAW DFT in our DFT code, in a neutral periodic cell of the ideal crystal, of fixed size, at 0 K, with no zero-point energy or spin–orbit coupling. The learned potential PET-OMat-S 1.0 proposed starting structures, and gives none of the values. r²SCAN relaxed them with quicker settings: a 2×2×2 k-mesh, a smearing of 0.2 eV, coarser grids, larger cores for a host's late metals, and plane waves that fade out around 390 eV. r²SCAN's energies are single points at those structures, on a 6×6×6 mesh (interpolated from a coarser one) with that cutoff at 510 eV and a search for lower electronic and magnetic states, and are extrapolated from a smearing of 0.1 eV to none. PBEsol, RPBE and optB86b-vdW gave single points on the coarse mesh, with spin only where r²SCAN has moments and with those structures stretched to each one's own lattice, and take r²SCAN's correction for the mesh. Tantalum has 13 valence electrons.", "search": "The potential found 18 forms and tried 42 paths between them. r²SCAN then made 14 relaxations, screened the saddles that could matter by single points, and made 4 climbing-image elastic bands, from bent starts. No saddle's vibrations were calculated. The search lets the guest push out a host atom that stays near, but adds no other defect to the ideal crystal. This is diffusion through the perfect lattice, while in a real film grain boundaries are often much faster.", "definitions": "The migration barrier is the highest saddle of the lowest path found on which the guest can travel without end, over the defect's lowest form. The highest saddle over the guest's own element is the solution energy plus the barrier. The guest comes from body-centred cubic V. A relaxation volume is by how much the defect would swell the crystal at a fixed shape (which the bulk modulus also assumes), and directions are on the conventional cell's three axes.", "known_errors": "Interstitials' barriers in compounds haven't been checked against measurements. In tests, a final mesh 1.6 times as dense moved 9 barriers by 0.01 eV on average (0.4% of their size, and 0.03 eV at most), and 21 vacancies' formation energies by 0.03 eV on average (1.4% of their size, and 0.13 eV at most). Cells of twice the size moved 14 barriers by 0.09 eV on average (3.0% of their size, and 0.39 eV at most), and 12 vacancies' formation energies by 0.07 eV on average (2.3% of their size, and 0.29 eV at most). VASP in our DFT code's place moved 7 barriers by 0.01 eV on average (0.3% of their size, and 0.02 eV at most), and 4 vacancies' formation energies by 0.01 eV on average (0.3% of their size, and 0.02 eV at most). The search can miss a lower path or form. Of 53 routes that a test searched again, twice as hard and with other potentials, 4 ended with a saddle or a resting form over 0.1 eV lower, and 2 with one that much higher, by up to 23% of the barrier. ", "host": {"name": "ordered TiTaN₂", "structure": "rock salt with its two metals in the γ-LiFeO₂ order, as a model of the random alloy", "space_group": "I4_1/amd (141)", "r²SCAN lattice constants, Å": [4.319, 4.319, 8.647], "r²SCAN bulk modulus, GPa": 322, "supercell": "128 sites, at least 12.22 Å from their images", "formation energy, eV per atom": {"r²SCAN": -1.5, "PBEsol": -1.53, "RPBE": -1.12, "optB86b-vdW": -1.53}, "r²SCAN mean Bader charges, e": {"Ti": 1.74, "Ta": 2.06, "N": -1.9}}, "values": {"migration barrier, eV": {"r²SCAN": 1.02, "PBEsol": 0.75, "RPBE": 0.86, "optB86b-vdW": 0.81}, "solution energy, eV": {"r²SCAN": 5.98, "PBEsol": 6.72, "RPBE": 6.11, "optB86b-vdW": 6.38}, "highest saddle over the guest's own element, eV": {"r²SCAN": 7.01, "PBEsol": 7.47, "RPBE": 6.97, "optB86b-vdW": 7.19}, "directions": "That barrier is for travel in all three dimensions.", "agreement": "r²SCAN, PBEsol, RPBE and optB86b-vdW put the migration barrier from 0.75 to 1.02 eV, a spread of 26% of r²SCAN's value."}, "rates": {"about": "Each is log₁₀ of a rate in s⁻¹, as ν exp(−E/kT) with that functional's energy. ν is 7.2 THz, the frequency in a sine-shaped well of the limiting hop's r²SCAN height, length and mass. That leaves out the entropy and the number of equivalent hops, which can add two or more decades, and an error of 0.1 eV is 0.75 decades at 400 °C.", "one interstitial's passages over the highest saddle": {"100 °C": {"r²SCAN": -1.0, "PBEsol": 2.8, "RPBE": 1.3, "optB86b-vdW": 1.9}, "400 °C": {"r²SCAN": 5.2, "PBEsol": 7.3, "RPBE": 6.5, "optB86b-vdW": 6.8}, "800 °C": {"r²SCAN": 8.1, "PBEsol": 9.4, "RPBE": 8.8, "optB86b-vdW": 9.0}}}, "the lowest form, in r²SCAN": {"form": "The guest lies off the sites, 1.03 Å from the nearest. Empty or shared site: Ti (1.0 Å from the guest). An atom of Ti (2.1 Å from the guest) lies off the sites, 1.95 Å from an atom of N.", "guest's nearest atoms' distances, Å": {"N": [1.92, 1.94, 1.97], "Ti": [2.12, 2.46], "Ta": [2.49, 2.49]}, "guest's Bader charge, e": 0.75, "guest's Bader volume, Å³": 9.1, "guest's moment, μB": 0.0, "relaxation volume, Å³": 20.0, "atoms around the guest (x y z from it, Å)": "N 0.51 -0.48 -1.79; N -1.82 -0.47 0.47; N 0.51 1.83 0.53; Ti 1.20 -1.23 1.24; Ti -1.69 -0.59 -1.69; Ta -1.68 1.72 0.66; Ta 0.68 1.72 -1.68; N -1.59 1.67 -1.61; Ta -1.41 -2.58 0.62; Ti 2.61 -0.58 -1.38; Ta 0.60 -2.60 -1.41; Ta -1.41 -0.60 2.60; Ti 0.60 1.44 2.60; Ta 2.62 1.43 0.60; N 0.71 -0.66 3.04; N 3.05 -0.69 0.70; N 0.72 -3.06 0.72"}, "the highest saddle, in r²SCAN": {"on a hop in which": "the guest moves 1.33 Å", "guest's nearest atoms' distances, Å": {"N": [1.91, 1.91, 2.12, 2.12], "Ti": [2.18, 2.18]}, "guest's Bader charge, e": 0.95, "guest's Bader volume, Å³": 8.1, "guest's moment, μB": 0.7, "relaxation volume, Å³": 20.0, "atoms around the guest (x y z from it, Å)": "N -1.34 0.43 -1.29; N 1.34 0.43 1.29; N 1.02 -1.55 -1.02; N -1.02 -1.55 1.03; Ti -1.46 0.67 1.46; Ti 1.47 0.67 -1.46; Ta -1.23 -1.84 -1.23; Ta 1.23 -1.83 1.23; Ta -0.98 2.53 -0.97; Ta 0.98 2.54 0.98; N -1.18 2.69 1.23; N 1.19 2.69 -1.22"}, "path": {"about": "Energies here are r²SCAN's with the quicker settings, over form A, which is the lowest with the final ones. These hops can be repeated without end, and each round advances the guest by 2.16 Å along [0 0 1] on average.", "forms": {"A": {"energy, eV": 0.0, "form": "The guest lies off the sites, 1.03 Å from the nearest. Empty or shared site: Ti (1.0 Å from the guest). An atom of Ti (2.1 Å from the guest) lies off the sites, 1.95 Å from an atom of N."}}, "hops": [{"from": "A", "to": "A", "in which": "the guest moves 1.33 Å", "top, eV": 0.98}, {"from": "A", "to": "A", "in which": "an atom of Ti moves 1.28 Å and the guest moves 1.21 Å", "top, eV": 0.94}]}, "run_times": ["r²SCAN relaxation of the perfect supercell, in our DFT code (128 atoms): 82 s on 16 vCPUs (AMD EPYC).", "r²SCAN single points at the full cutoff, on the fine mesh with a search for lower electronic states, and on the coarse mesh, in our DFT code (128 atoms): 733 s on 32 vCPUs (AMD EPYC).", "single points in PBEsol, RPBE, optB86b-vdW, in our DFT code (128 atoms): 118 s on 8 vCPUs (AMD EPYC).", "relaxations of a reference crystal or molecule in each functional, in our DFT code, 10 runs (1 to 8 atoms): 5 to 110 s each on 8 vCPUs (AMD EPYC).", "a search for forms and paths with the learned potential PET-OMat-S 1.0, which only proposes structures (129 atoms): 716 s on 8 vCPUs (Intel Xeon).", "a stretch of the search for the lowest path, which is many r²SCAN relaxations and elastic bands, in our DFT code (129 atoms): 414 s on one H100.", "r²SCAN single points at the full cutoff, on the fine mesh with a search for lower electronic states, and on the coarse mesh, in our DFT code, 3 runs (129 atoms): 32 to 41 s each on one H100.", "single points in PBEsol, RPBE, optB86b-vdW, in our DFT code (129 atoms): 44 s on one H100."]}